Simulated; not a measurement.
{"material": "amorphous Ge₂₅Sb₉Te₆₆", "family": "chalcogenide glasses", "design": {"Ge": 25, "As": 0, "Sb": 9, "Si": 0, "Ga": 0, "chalcogens": {"Te": 100}}, "nominal_atomic_percent": {"Ge": 25, "Sb": 9, "Te": 66.0}, "method": "One small cell of this glass, which a learned potential quenched from the melt. r²SCAN-D3 in the DFT code relaxed the atoms without spin, in a cell whose volume the potential had set, and HSE06 was run on the result. A gap lies between a cell's highest filled and lowest empty levels at Γ. The gap without tail states leaves about four orbitals per hundred atoms out of each band. The formation energy is from the elements' crystals, with no correction. The quench is many orders of magnitude faster than any real melt's, and the glass has no hydrogen or pores, so a deposited film may be denser or lighter. This composition may crystallise or unmix when it is really melted. In tests r²SCAN-D3 lowered the potential's resting cells by 20 to 75 meV/atom, so the potential's structures are approximate.", "check_against_measurements": "None of these values has been checked against measurements.", "atoms_in_the_cell": {"Ge": 20, "Sb": 8, "Te": 53}, "shows_crystalline_order": false, "formation_energy_ev_per_atom": 0.043, "r2scan_gap_ev": 0.507, "r2scan_gap_without_tail_states_ev": 0.936, "hse06_gap_ev": 0.736, "hse06_gap_without_tail_states_ev": 1.247, "relaxation": {"converged": true, "steps": 22, "energy_change_ev": -2.746, "largest_force_left_ev_per_angstrom": 0.045}, "structure_from_the_learned_potential": {"cubic_cell_side_angstrom": 14.027, "positions_angstrom": {"Ge": [[0.58, 8.019, 3.522], [1.28, 5.027, 10.329], [2.983, 0.482, 10.648], [9.522, 1.973, 1.369], [13.73, 6.04, 8.538], [8.055, 5.212, 9.303], [6.281, 8.074, 6.96], [10.132, 12.89, 11.819], [9.748, 2.337, 11.535], [0.278, 13.532, 5.849], [7.235, 3.33, 4.906], [7.197, 9.851, 3.867], [10.402, 13.638, 8.327], [11.073, 1.064, 4.752], [7.491, 7.266, 3.512], [2.071, 1.88, 12.519], [13.745, 6.034, 4.706], [13.49, 9.975, 6.956], [6.267, 11.862, 1.216], [2.528, 7.808, 6.836]], "Sb": [[0.705, 5.401, 0.6], [2.75, 13.581, 2.274], [3.835, 1.802, 5.598], [4.388, 9.421, 12.546], [8.605, 5.625, 13.874], [0.624, 11.65, 12.683], [4.549, 5.547, 12.065], [10.577, 8.727, 10.109]], "Te": [[1.592, 5.219, 6.368], [11.768, 6.059, 10.748], [13.557, 12.253, 3.655], [7.08, 10.56, 6.438], [11.929, 0.229, 2.442], [10.848, 3.702, 13.722], [8.336, 6.613, 5.963], [9.901, 9.002, 12.852], [12.814, 7.427, 13.844], [11.761, 6.545, 6.352], [13.073, 4.406, 2.812], [9.101, 11.688, 9.715], [2.585, 11.894, 10.592], [1.491, 9.907, 5.162], [6.209, 13.956, 8.275], [6.634, 11.114, 12.772], [6.424, 4.496, 7.25], [5.678, 7.321, 0.052], [2.483, 10.434, 0.402], [4.312, 8.232, 8.983], [4.808, 11.024, 8.537], [13.394, 12.353, 8.024], [10.479, 4.134, 9.031], [14.013, 3.318, 11.826], [7.923, 7.807, 9.807], [8.48, 0.429, 13.213], [2.908, 13.177, 5.826], [4.532, 7.469, 5.037], [1.957, 6.98, 11.969], [1.903, 1.709, 8.602], [8.544, 11.636, 2.504], [13.178, 1.848, 6.105], [7.123, 3.476, 1.075], [2.499, 6.849, 2.247], [4.84, 10.373, 2.823], [3.473, 3.906, 9.42], [7.215, 3.971, 11.437], [11.868, 0.527, 10.816], [5.858, 4.92, 3.17], [5.567, 0.593, 10.858], [11.178, 9.293, 6.006], [6.344, 0.89, 4.653], [3.664, 3.513, 13.848], [9.828, 3.371, 4.324], [2.464, 2.219, 3.178], [9.807, 13.036, 5.706], [8.546, 1.625, 8.382], [12.916, 9.188, 1.959], [11.284, 11.313, 13.558], [0.861, 0.157, 0.087], [5.143, 0.172, 0.879], [0.345, 8.599, 9.007], [9.71, 6.842, 2.2]]}}, "structure_relaxed_by_dft": {"cubic_cell_side_angstrom": 14.027, "positions_angstrom": {"Ge": [[0.622, 8.063, 3.281], [1.146, 5.083, 10.05], [2.806, 0.335, 10.871], [9.581, 2.113, 1.341], [13.413, 5.835, 8.344], [8.161, 4.796, 9.384], [6.101, 7.78, 6.957], [10.28, 12.797, 12.021], [9.899, 2.248, 11.552], [0.363, 13.523, 5.522], [7.42, 3.117, 5.259], [7.174, 10.178, 4.173], [11.142, 13.664, 8.555], [10.996, 0.782, 4.83], [7.394, 7.575, 3.857], [1.903, 2.06, 12.445], [13.866, 6.085, 4.478], [13.705, 9.911, 6.587], [6.198, 12.155, 1.529], [2.585, 7.532, 6.795]], "Sb": [[0.603, 5.689, 0.277], [2.794, 13.946, 2.209], [3.863, 1.96, 5.516], [4.246, 9.77, 12.695], [8.579, 5.745, 13.82], [0.348, 11.967, 13.318], [4.497, 5.418, 11.945], [10.623, 8.486, 9.801]], "Te": [[1.638, 5.079, 6.13], [12.045, 6.283, 10.77], [13.557, 12.255, 3.37], [7.141, 10.274, 7.0], [11.634, 0.155, 2.383], [10.858, 3.949, 13.869], [8.425, 6.787, 6.18], [9.384, 8.885, 12.323], [13.09, 8.001, 13.528], [11.573, 6.733, 5.667], [13.068, 4.612, 2.517], [9.376, 11.923, 9.731], [1.872, 11.909, 10.94], [1.595, 10.014, 4.765], [5.719, 13.977, 8.336], [6.73, 10.91, 13.342], [6.379, 3.901, 7.594], [5.545, 7.328, 13.754], [2.518, 10.763, 0.732], [4.332, 7.406, 8.883], [4.922, 11.303, 8.306], [13.957, 12.194, 7.762], [10.484, 3.78, 8.802], [13.873, 3.406, 11.588], [7.972, 7.376, 9.846], [8.579, 0.432, 13.235], [2.977, 13.329, 5.496], [4.69, 7.634, 4.732], [2.119, 6.997, 11.65], [1.838, 1.358, 8.695], [8.418, 12.157, 2.962], [13.16, 1.742, 5.937], [7.084, 3.58, 1.115], [2.49, 7.046, 1.847], [4.819, 10.592, 3.114], [3.244, 3.653, 9.247], [7.342, 3.606, 11.571], [12.323, 0.209, 11.517], [6.255, 4.767, 3.504], [5.394, 0.233, 11.066], [11.316, 9.55, 5.603], [6.359, 0.784, 4.745], [3.465, 3.58, 13.873], [9.968, 3.238, 4.696], [2.456, 2.575, 3.173], [10.101, 12.724, 6.065], [9.029, 1.379, 8.863], [12.588, 9.044, 2.028], [10.689, 10.904, 13.741], [0.679, 0.652, 0.302], [5.218, 0.455, 0.807], [0.48, 8.351, 8.551], [9.274, 7.432, 2.094]]}}, "run_times": ["a learned potential's quench at 0.5 K/ps in LAMMPS, 4 melts to a run, 4 runs (400 atoms): 4,371 to 4,519 s each on 4 vCPUs (Intel Xeon).", "a learned potential's quench of 6 small cells in LAMMPS (81 atoms): 335 s on 4 vCPUs (AMD EPYC).", "r²SCAN-D3 relaxation, 6 runs (78 to 82 atoms): 149 to 378 s each on 16 vCPUs (AMD EPYC, Intel Xeon).", "r²SCAN-D3 single point, 6 runs (78 to 82 atoms): 12 to 18 s each on 16 vCPUs (AMD EPYC).", "HSE06 single point, 6 runs (78 to 82 atoms): 33 to 63 s each on 16 vCPUs (AMD EPYC, Intel Xeon)."]}